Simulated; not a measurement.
{"property": "how strain changes a point defect's energies", "host": "quartz-type GeO2", "formula": "GeO2", "defect": "Al on a site of Ge paired with Y on a site of Ge", "symbol": "Al_Ge–Y_Ge", "method": "Plane-wave PAW DFT, in a supercell of 126 sites with one k-point away from Γ, Gaussian smearing of 0.01 eV and no symmetry, at 0 K and without vibrations, dispersion or spin–orbit coupling. Each charge starts from its own lowest site, structure and spin, which a search of many sites, rebonded shapes and random moves had found in r²SCAN and HSE06, without strain and with an older build. HSE06 relaxed the atoms to 0.005 eV/Å without strain, and to 0.01 at each strain of the series. DD-r²SCAN, r²SCAN and HSEsol each moved the atoms again, without strain. Each method has its own lattice and elastic constants, and its cutoff's middle is 510 eV in HSE06, 570 eV in DD-r²SCAN, 570 eV in r²SCAN and 570 eV in HSEsol. DD-r²SCAN is a dielectric-dependent global hybrid on r²SCAN, whose 33.9% of exact exchange is the inverse of r²SCAN's optical permittivity. Each relaxed cell was searched for lower electronic states, with an open shell's net spin held. A strained one starts from the unstrained structure and magnetic order, so another form may come lower under strain. Dipoles come from the stress less the perfect supercell's, averaged over the defect's own symmetry. Charged formation energies have Kumagai and Oba's correction, with r²SCAN's static permittivity and its slope in the strain. Their dipoles take the band edge's own slope, in place of the program's estimated offset.", "known_error": "Against measurements, and as a share of their mean size, HSE06 missed the volumes of 12 dopants in Si, Ge, GaAs and diamond by 20% on average, the pressure shifts of 16 levels in Si, Ge, GaAs and InP by 19%, and the traceless dipoles of 6 defects in Si and diamond by 26%, with every clear sign right. Most of those levels' shifts are largely the band's own. No other host was checked, and so no oxide or nitride.", "definitions": "Strain and stress are positive in tension. The conventional cell's a lies along x and its b in the plane of x and y, and tensors are listed as xx, yy, zz, yz, xz and xy. The elastic dipole is minus the formation energy's slope in the strain, with the atoms' chemical potentials fixed. The relaxation volume is that energy's slope in the pressure, where 1 Å³ is 6.24 meV/GPa. It's the crystal's change of volume at a fixed number of sites. An atom's listed neighbours are only its nearest, and may leave out bonds that are over about a tenth longer. A charged defect's values depend on where its electrons go, and have the Fermi level tied to the valence band's top unless they name the conduction band. Where a strain splits either edge, dipoles and slopes take its mean, while the series takes the highest valence state and the lowest conduction one. Under biaxial strain the crystal is a film on the named plane with a free face, and under uniaxial stress a bar along the named direction with free sides, both by linear elasticity. Slopes are for the printed orientation under each equivalent plane or direction. The series takes at each sign the one that lowers the energy most, as if the defect could turn. Each charge is oriented and turned by itself, so the difference of two charges' printed slopes needn't be a level's. The values hold only for the printed form and its copies under the host's symmetry. Any form on an unlike site or along an unlike bond wasn't strained, though it can lie close in energy and have slopes of the other sign.", "notes": ["At the charge -2: In the search this pair lay above its separated parts at every Fermi level, so it isn't bound, and would last only while they can't move.", "By the search it can also take the charge +2, at which it wasn't strained.", "All the methods share a supercell and k-point that needn't have the host's symmetry. Where an unpaired electron has nearly equal orbitals to choose from, that can pick one or turn the dipole.", "r²SCAN has no value for the charge -2, since an atom moved 0.63 Å from HSE06's structure.", "In HSE06 a first series tipped the charge -2 into a form that is 0.05 eV lower even without strain, and all its values are for that form."], "host_crystal": {"space_group": "P3_121", "a_b_c_Å": {"HSE06": [5.066, 5.066, 5.698], "DD-r²SCAN": [4.996, 4.996, 5.633], "r²SCAN": [4.987, 4.987, 5.675], "HSEsol": [4.993, 4.993, 5.645]}, "volume_per_atom_Å3": {"HSE06": 14.07, "DD-r²SCAN": 13.53, "r²SCAN": 13.58, "HSEsol": 13.54}, "bulk_modulus_GPa": {"HSE06": 37, "DD-r²SCAN": 39, "r²SCAN": 40, "HSEsol": 36}, "elastic_constants_in_HSE06_GPa": {"C11": 62, "C12": 19, "C13": 22, "C14": -3, "C24": 3, "C33": 99, "C44": 37, "C56": -3, "C66": 22}, "band_gap_eV": {"HSE06": 5.51, "DD-r²SCAN": 7.84, "r²SCAN": 4.22, "HSEsol": 5.58}, "gap_under_pressure_meV_per_GPa": {"HSE06": 56.0, "DD-r²SCAN": 51.3, "r²SCAN": 41.7, "HSEsol": 44.3}, "dipole_to_add_per_unit_charge_for_the_conduction_band_in_HSE06_eV": [2.2, 2.2, 1.5, 0.0, 0.0, 0.0]}, "states": [{"charge": 0, "net_spin_μB": 0, "structure_in_HSE06": {"point_group_within_0.1_Å": "1", "in_words": "One Y lies between the sites, with 2 O at 2.03 to 2.06 Å and 5 O at 2.26 to 2.71 Å. One Al has 4 O at 1.70 to 1.87 Å, and lies 0.47 Å from a site of Ge, which in the perfect crystal has 4 neighbours at a mean 1.74 Å. One O lies between the sites, with 1 O at 1.46 Å and 1 Ge at 1.83 Å. A site of O, which in the perfect crystal has 2 neighbours at a mean 1.74 Å, is empty, with 1 Ge at 1.80 Å from its middle. A site of Ge, which in the perfect crystal has 4 neighbours at a mean 1.74 Å, is empty, with 1 O at 1.92 Å and 1 O at 2.11 Å from its middle. A site of O, which in the perfect crystal has 2 neighbours at a mean 1.74 Å, is empty, with 1 Al at 1.90 Å from its middle. In all, the count of empty sites is 3, and that of guests and atoms off their own sites 4. The host's other largest moves are O by 0.67 Å, O by 0.42 Å, O by 0.37 Å and O by 0.36 Å.", "nearest_atoms_Å": ["Y 1.49 0.10 0.70", "O -0.54 0.70 -0.08", "O -0.40 -0.57 -0.78", "Al -1.29 1.19 1.56", "O -2.07 -0.11 2.32", "O -2.09 2.64 1.14", "Ge -1.84 -0.87 -1.86", "O 0.24 1.60 2.44", "O 0.91 -1.71 1.50", "O 2.72 -0.44 -0.82", "O 3.28 -0.09 2.24", "O 3.15 2.23 1.00", "O -0.17 3.53 4.81"]}, "Bader_charges_and_volumes_in_HSE06": "Y +2.29 e and 13.4 Å³; Al +2.57 e and 3.6 Å³; O -0.66 e and 14.8 Å³; the perfect host's Ge +2.60 e and 7.5 Å³; the perfect host's O -1.30 e and 17.3 Å³", "elastic_dipole_eV": {"HSE06": [10.9, -0.6, -3.7, -9.2, -3.9, -2.7], "DD-r²SCAN": [11.4, -0.4, -3.6, -9.3, -3.8, -2.5], "r²SCAN": [11.3, 0.5, -2.6, -8.1, -3.2, -2.2], "HSEsol": [10.5, -0.3, -3.5, -8.8, -3.5, -2.3]}, "relaxation_volume_Å3": {"HSE06": 14.8, "DD-r²SCAN": 16.1, "r²SCAN": 18.0, "HSEsol": 15.5}, "slopes_of_the_formation_energy": {"meV_per_%_of_biaxial_strain": {"(0 0 1)": {"HSE06": -119, "DD-r²SCAN": -125, "r²SCAN": -131, "HSEsol": -117}}, "meV_per_%_of_strain_under_uniaxial_stress": {"[1 0 0]": {"HSE06": -108, "DD-r²SCAN": -111, "r²SCAN": -115, "HSEsol": -103}, "[1 1 0]": {"HSE06": 20, "DD-r²SCAN": 19, "r²SCAN": 17, "HSEsol": 20}, "[0 1 0]": {"HSE06": -46, "DD-r²SCAN": -43, "r²SCAN": -34, "HSEsol": -39}}}}, {"charge": -1, "net_spin_μB": 1, "structure_in_HSE06": {"point_group_within_0.04_Å": "1", "in_words": "One Y has 3 O at 2.07 Å and 1 O at 2.23 Å, and lies 0.20 Å from a site of Ge, which in the perfect crystal has 4 neighbours at a mean 1.74 Å. One Al has 4 O at 1.72 to 1.81 Å, and lies 0.45 Å from a site of Ge, which in the perfect crystal has 4 neighbours at a mean 1.74 Å. The host's other largest moves are O by 0.68 Å and O by 0.40 Å. The largest moments, in μB, are 0.84 on O.", "nearest_atoms_Å": ["Y 0.98 -1.03 -1.06", "Al -0.94 1.06 1.06", "O -1.94 2.22 0.28", "O -1.67 -0.48 1.35", "O 0.16 1.37 2.35", "O 0.31 0.93 -0.25", "O 0.84 -2.38 0.51", "O 2.93 -0.85 -1.74", "O -0.05 -1.88 -2.65"]}, "Bader_charges_and_volumes_in_HSE06": "Y +2.27 e and 14.7 Å³; Al +2.57 e and 3.5 Å³", "elastic_dipole_eV": {"HSE06": [7.3, 6.3, 5.4, -0.4, 0.2, -2.9], "DD-r²SCAN": [6.3, 6.1, 4.8, -0.1, 0.5, -3.2], "r²SCAN": [5.2, 5.5, 3.9, -0.1, 0.3, -2.5], "HSEsol": [5.7, 5.6, 4.0, -0.4, 0.4, -2.6]}, "relaxation_volume_Å3": {"HSE06": 28.2, "DD-r²SCAN": 24.7, "r²SCAN": 20.6, "HSEsol": 23.7}, "relaxation_volume_with_the_Fermi_level_at_the_conduction_band_Å3": {"HSE06": 19.2, "DD-r²SCAN": 16.5, "r²SCAN": 14.0, "HSEsol": 16.5}, "slopes_of_the_formation_energy": {"meV_per_%_of_biaxial_strain": {"(0 0 1)": {"HSE06": -111, "DD-r²SCAN": -104, "r²SCAN": -90, "HSEsol": -97}}, "meV_per_%_of_strain_under_uniaxial_stress": {"[1 0 0]": {"HSE06": -48, "DD-r²SCAN": -38, "r²SCAN": -29, "HSEsol": -34}, "[1 1 0]": {"HSE06": -7, "DD-r²SCAN": -3, "r²SCAN": -3, "HSEsol": -4}, "[0 1 0]": {"HSE06": -70, "DD-r²SCAN": -72, "r²SCAN": -60, "HSEsol": -63}}}}, {"charge": -2, "net_spin_μB": 0, "structure_in_HSE06": {"point_group_within_0.1_Å": "1", "in_words": "One Y has 4 O at 2.04 to 2.12 Å, and lies 0.35 Å from a site of Ge, which in the perfect crystal has 4 neighbours at a mean 1.74 Å. One Al has 4 O at 1.71 to 1.77 Å, and lies 0.33 Å from a site of Ge, which in the perfect crystal has 4 neighbours at a mean 1.74 Å. The host's other largest moves are O by 0.61 Å, O by 0.47 Å, O by 0.42 Å and O by 0.31 Å.", "nearest_atoms_Å": ["Y 0.35 -1.28 0.98", "Al -0.39 1.25 -0.98", "O -0.76 0.33 0.41", "O -1.14 0.58 -2.42", "O 1.32 1.28 -1.42", "O -0.98 2.86 -0.53", "O 1.68 -1.88 -0.56", "O -0.76 -2.96 1.66", "O 1.66 -0.92 2.62"]}, "Bader_charges_and_volumes_in_HSE06": "Y +2.25 e and 14.5 Å³; Al +2.57 e and 3.5 Å³", "elastic_dipole_eV": {"HSE06": [3.3, 9.1, 3.7, -0.2, 0.5, 0.2], "DD-r²SCAN": [2.5, 7.9, 2.4, -0.3, 0.7, 0.1], "HSEsol": [2.3, 6.7, 2.0, -0.2, 0.7, 0.4]}, "relaxation_volume_Å3": {"HSE06": 24.6, "DD-r²SCAN": 19.6, "HSEsol": 17.8}, "relaxation_volume_with_the_Fermi_level_at_the_conduction_band_Å3": {"HSE06": 6.7, "DD-r²SCAN": 3.1, "HSEsol": 3.6}, "slopes_of_the_formation_energy": {"meV_per_%_of_biaxial_strain": {"(0 0 1)": {"HSE06": -107, "DD-r²SCAN": -94, "HSEsol": -82}}, "meV_per_%_of_strain_under_uniaxial_stress": {"[1 0 0]": {"HSE06": -3, "DD-r²SCAN": 1, "HSEsol": 0}, "[1 1 0]": {"HSE06": -60, "DD-r²SCAN": -53, "HSEsol": -47}, "[0 1 0]": {"HSE06": -56, "DD-r²SCAN": -50, "HSEsol": -38}}}}], "levels": [{"transition": "(0/-1)", "above_the_valence_band_eV": {"HSE06": 2.75, "DD-r²SCAN": 3.83, "r²SCAN": 1.77, "HSEsol": 3.08}, "growth_of_its_distance_from_the_valence_band_meV_per_GPa": {"HSE06": 83, "DD-r²SCAN": 54, "r²SCAN": 16, "HSEsol": 51}, "growth_of_its_distance_from_the_conduction_band_meV_per_GPa": {"HSE06": -27, "DD-r²SCAN": -3, "r²SCAN": 25, "HSEsol": -6}}, {"transition": "(-1/-2)", "above_the_valence_band_eV": {"HSE06": 3.3, "DD-r²SCAN": 4.7, "HSEsol": 3.2}, "growth_of_its_distance_from_the_valence_band_meV_per_GPa": {"HSE06": -22, "DD-r²SCAN": -32, "HSEsol": -36}, "growth_of_its_distance_from_the_conduction_band_meV_per_GPa": {"HSE06": 78, "DD-r²SCAN": 84, "HSEsol": 81}}], "agreement_of_the_methods": "Each of the defect's volumes and slopes has 3 to 4 methods. Of the 19 that aren't close to zero, they differ on the sign of 1 (the shift of (0/-1) from the conduction band), and their range is a median 25% of the largest size. They agree on the order of the charges' volumes.", "series_in_HSE06": {"hydrostatic_pressure": {"volume_change_%": [-1.5, 0.0, 1.5], "pressure_GPa": [0.57, 0.0, -0.55], "band_gap_eV": [5.543, 5.513, 5.48], "charge_0": {"change_in_formation_energy_meV": [54, 0, -51], "mean_distance_from_Y_to_its_3_nearest_O_Å": [2.118, 2.119, 2.12], "mean_distance_from_Al_to_its_4_nearest_O_Å": [1.77, 1.771, 1.772]}, "charge_-1": {"change_in_formation_energy_meV": [97, 0, -103], "mean_distance_from_Y_to_its_4_nearest_O_Å": [2.11, 2.111, 2.111], "mean_distance_from_Al_to_its_4_nearest_O_Å": [1.746, 1.747, 1.747]}, "charge_-2": {"change_in_formation_energy_meV": [81, 0, -91], "mean_distance_from_Y_to_its_4_nearest_O_Å": [2.101, 2.101, 2.101], "mean_distance_from_Al_to_its_4_nearest_O_Å": [1.748, 1.749, 1.75]}, "(0/-1)_above_the_valence_band_eV": [2.789, 2.745, 2.693], "(-1/-2)_above_the_valence_band_eV": [3.282, 3.298, 3.311]}, "biaxial_strain_on_(0 0 1)": {"strain_%": [-2.0, -1.0, 0.0, 1.0, 2.0], "stress_GPa": [-1.51, -0.73, 0.0, 0.7, 1.36], "volume_change_per_unit_strain": 1.55, "band_gap_eV": [5.557, 5.546, 5.513, 5.474, 5.432], "rise_of_the_valence_top_beyond_its_mean_slope_meV": [26, 3, 0, 0, 0], "charge_0": {"change_in_formation_energy_meV": [241, 120, 0, -119, -238], "mean_distance_from_Y_to_its_3_nearest_O_Å": [2.116, 2.117, 2.119, 2.12, 2.122], "mean_distance_from_Al_to_its_4_nearest_O_Å": [1.771, 1.771, 1.771, 1.772, 1.772]}, "charge_-1": {"change_in_formation_energy_meV": [177, 105, 0, -119, -248], "mean_distance_from_Y_to_its_4_nearest_O_Å": [2.111, 2.111, 2.111, 2.111, 2.111], "mean_distance_from_Al_to_its_4_nearest_O_Å": [1.745, 1.746, 1.747, 1.748, 1.748]}, "charge_-2": {"change_in_formation_energy_meV": [124, 93, 0, -113, -237], "mean_distance_from_Y_to_its_4_nearest_O_Å": [2.103, 2.101, 2.101, 2.101, 2.101], "mean_distance_from_Al_to_its_4_nearest_O_Å": [1.748, 1.748, 1.749, 1.75, 1.75]}, "(0/-1)_above_the_valence_band_eV": [2.681, 2.73, 2.745, 2.745, 2.735], "(-1/-2)_above_the_valence_band_eV": [3.246, 3.286, 3.298, 3.304, 3.309]}, "uniaxial_stress_along_[1 0 0]_unless_another_is_named": {"strain_%": [-1.0, 0.0, 1.0], "stress_GPa": [-0.52, 0.0, 0.54], "volume_change_per_unit_strain": 0.58, "band_gap_eV": [5.525, 5.513, 5.498], "charge_0": {"direction": ["[1 1 0]", null, "[1 0 0]"], "change_in_formation_energy_meV": [-18, 0, -109], "mean_distance_from_Y_to_its_3_nearest_O_Å": [2.119, 2.119, 2.122], "mean_distance_from_Al_to_its_4_nearest_O_Å": [1.77, 1.771, 1.77]}, "charge_-1": {"direction": ["[1 1 0]", null, "[0 1 0]"], "change_in_formation_energy_meV": [8, 0, -75], "mean_distance_from_Y_to_its_4_nearest_O_Å": [2.111, 2.111, 2.112], "mean_distance_from_Al_to_its_4_nearest_O_Å": [1.746, 1.747, 1.748]}, "charge_-2": {"direction": ["[1 0 0]", null, "[1 1 0]"], "change_in_formation_energy_meV": [5, 0, -65], "mean_distance_from_Y_to_its_4_nearest_O_Å": [2.101, 2.101, 2.101], "mean_distance_from_Al_to_its_4_nearest_O_Å": [1.749, 1.749, 1.749]}, "(0/-1)_above_the_valence_band_eV": [2.771, 2.745, 2.78], "(-1/-2)_above_the_valence_band_eV": [3.295, 3.298, 3.308]}}, "run_times": ["HSE06 relaxation and search for lower states of the perfect supercell, in the DFT code (126 atoms): 28 s on one H200.", "HSE06 relaxation and search for lower states, in the DFT code, 4 runs (126 atoms): 27 to 36 s each on one H100.", "HSE06 relaxations and searches for lower states under strain of the perfect supercell, in the DFT code, 5 runs (126 atoms): 38 to 70 s each on one H200.", "HSE06 relaxations and searches for lower states under strain, in the DFT code, 4 runs (126 atoms): 158 to 228 s each on one H100.", "DD-r²SCAN relaxation and search for lower states of the perfect supercell, in the DFT code (126 atoms): 34 s on one H200.", "DD-r²SCAN relaxation and search for lower states, in the DFT code, 3 runs (126 atoms): 40 to 53 s each on one H100.", "r²SCAN relaxation and search for lower states of the perfect supercell, in the DFT code (126 atoms): 163 s on 8 vCPUs (AMD EPYC).", "r²SCAN relaxation and search for lower states, in the DFT code, 3 runs (126 atoms): 269 to 367 s each on 8 vCPUs (AMD EPYC 9755).", "HSEsol relaxation and search for lower states of the perfect supercell, in the DFT code (126 atoms): 31 s on one H200.", "HSEsol relaxation and search for lower states, in the DFT code, 3 runs (126 atoms): 46 to 51 s each on one H100."]}